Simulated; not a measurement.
{"series": "Core-level shifts of the host's atoms around a guest on a site of Al next to Ga on a site of Al in wurtzite AlN", "what_changes": "the guest and the charge, and with them at times the shape or the kind of site", "about": "These values are gathered from the members' own records, and the series may have further members that aren't given here. A pair of members is compared in the methods that have both. The methods disagree on it if two put it in opposite orders, each by more than any stated margin, and it's otherwise too close to tell if one is within that margin. Signs are counted likewise. A percentage is null where the mean size is within the margin. Agreement between methods doesn't show that they're right.", "quantities": [{"quantity": "the N 1s shift of any N that is bonded to H, or else of the defect's own N, or else of the one whose bonds it changes most, or if our count of bonds finds none, of the one within 5.5 Å that has the largest initial-state shift, against its own site in the perfect crystal (or, if it's on none, the mean of the sites), in eV", "methods_and_checks": ["Each is a ΔSCF shift in VASP, with a whole core hole, on r²SCAN's structure in a cell of 160 sites, and is positive for a higher binding energy. A small v is a vacancy. This method missed its lab check: r²SCAN's shifts of hosts' atoms were a mean 56% off those measured for the same bonds at surfaces, at interfaces and in films, mostly too large at charged defects and too small at neutral ones, and its shifts of guests were 89% off. That of Si–H in silicon had the wrong sign, and no metal's line was checked."], "members": [{"member": "B_Al–Ga_Al(0)", "note": "The N is on or near a site of its own, 1.7 Å from the nearest part of the defect, and has 1 B at 1.67 Å, 2 Al at 1.93 Å and 1 Ga at 1.99 Å.", "r²SCAN": 0.33, "HSE06": 0.35, "PBEsol": 0.36}, {"member": "Be_Al–Ga_Al(-1)", "note": "The N is on or near a site of its own, 1.8 Å from the nearest part of the defect, and has 1 Be at 1.82 Å, 2 Al at 1.86 Å and 1 Ga at 1.93 Å.", "r²SCAN": -0.87, "HSE06": -0.86, "PBEsol": -0.8}, {"member": "Ga_Al–Ga_Al(0)", "note": "The N is on or near a site of its own, 1.9 Å from the nearest part of the defect, and has 2 Al at 1.87 Å and 2 Ga at 1.94 to 1.95 Å.", "r²SCAN": 0.1, "HSE06": 0.11, "PBEsol": 0.14}], "agreement": {"margin": 0.1, "all methods": {"on_each_member's_sign": {"agree": 2, "disagree": 0, "too_close_to_tell": 1}, "on_each_pair's_order": {"agree": 3, "disagree": 0}}, "HSE06 against r²SCAN": {"on_each_member's_sign": {"agree": 2, "disagree": 0, "too_close_to_tell": 1}, "on_each_pair's_order": {"agree": 3, "disagree": 0}, "mean_difference": 0.0133, "mean_absolute_difference_as_percent_of_the_mean_size": 3.1, "mean_absolute_difference_in_changes_between_members_as_percent_of_their_mean_size": 0.8}, "PBEsol against r²SCAN": {"on_each_member's_sign": {"agree": 2, "disagree": 0, "too_close_to_tell": 1}, "on_each_pair's_order": {"agree": 3, "disagree": 0}, "mean_difference": 0.0467, "mean_absolute_difference_as_percent_of_the_mean_size": 10.8, "mean_absolute_difference_in_changes_between_members_as_percent_of_their_mean_size": 3.3}}}]}